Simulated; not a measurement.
{"formula": "Sc3Rh2Si4", "space_group": "Pnma", "property": "orbital make-up of the electronic states", "method": {"name": "r²SCAN, with Löwdin's projections of the states", "program": "our DFT code", "known_error": "In our tests on 61 crystals, our DFT code and VASP agreed within 0.05 eV on a centre and 1 point on a share nine times in ten, but another choice of orbitals often changes a share by 10 to 60% of itself, and typically moves a centre by 0.1 eV, or by 0.3 for an early metal's d and 0.7 for a metal's p."}, "notes": ["Our DFT code projects the states on free atoms' orbitals, made orthogonal by Löwdin's method, and our own script averages over energy, so counts and shares are approximate.", "A shell's centre is the mean energy of the middle 80% of its filled states, over all its element's atoms, and its marks are the means around their 10% and 90% points. Its count includes its share of the bonds, so a formally empty shell has one too.", "Energies are from the Fermi level, and states are counted down to −12 eV, or −17 for Sc 3d and Si 3p. A shell may have gaps between its marks, so its centre is a mean and needn't be a level. Weight in a distant band can pull a mark far out, and the centre too.", "Densities of states are of both spins, and are converged to about 5%, except beside narrow peaks and in dips. Those at the Fermi level are averaged over about 0.1 eV, so beside a steep edge they take in its tail.", "The rest of the states lies in shells that aren't named, such as most elements' outer s, or in no orbital, as between the atoms. Most metals' empty p shells aren't projected on, so their neighbours' counts and shares take in part of that weight.", "The d shell of Sc is wide enough to take in part of the neighbours' states, so its weight in the filled states and at the Fermi level can be too high."], "caution": "The crystal's structure or ground state is in some doubt; see the notes after the results.", "structure": {"cell": {"a": 11.73, "b": 4.017, "c": 12.437}, "sites": [["Sc", "4c", 0.0179, 0.25, 0.1889], ["Sc", "4c", 0.2415, 0.25, 0.3461], ["Sc", "4c", 0.2996, 0.25, 0.0815], ["Rh", "4c", 0.4107, 0.25, 0.5236], ["Rh", "4c", 0.4492, 0.25, 0.8661], ["Si", "4c", 0.0607, 0.25, 0.4724], ["Si", "4c", 0.1095, 0.25, 0.9294], ["Si", "4c", 0.1252, 0.25, 0.7337], ["Si", "4c", 0.3259, 0.25, 0.699]], "relaxed_in": "r²SCAN", "starting_structure": "a guess, made by putting other elements into another crystal's structure, and relaxing or resizing it with learned potentials"}, "values": {"filled_shells": {"Sc 3d": {"electrons_per_atom": 1.9, "centre_eV": -2.11, "lower_mark_eV": -6.3, "upper_mark_eV": -0.4}, "Rh 4d": {"electrons_per_atom": 8.4, "centre_eV": -3.32, "lower_mark_eV": -5.4, "upper_mark_eV": -1.3}, "Si 3p": {"electrons_per_atom": 3.0, "centre_eV": -3.58, "lower_mark_eV": -6.9, "upper_mark_eV": -1.0}}, "states_at_the_fermi_level_per_eV_per_atom": 0.4, "mean_states_per_eV_per_atom_in_ranges_from_the_fermi_level": {"−1.5 to 0 eV": 0.54, "−0.3 to 0 eV": 0.4, "0 to 0.3 eV": 0.41, "0 to 1.5 eV": 0.41}, "shares_at_the_fermi_level_percent": {"Sc 3d": 46, "Si 3p": 23, "Rh 4d": 22, "the rest": 9}, "states_at_the_fermi_level_per_eV_per_atom_of_its_element": {"Sc 3d": 0.55, "Rh 4d": 0.39, "Si 3p": 0.21}}, "ground_state": {"method": "r²SCAN", "program": "our DFT code", "energy_above_hull_meV_per_atom": 0, "magnetic_order": "none"}, "notes_on_the_results": {"notes": ["Within 1.5 eV of the Fermi level the density of states, per eV and atom and averaged over about 0.1 eV, is highest (0.66) at −1.35 eV. Within 1.5 eV of the Fermi level it is lowest (0.23) at +0.85 eV.", "The remaining notes are on the crystal's structure and ground state.", "Learned potentials relaxed some other structures of this formula and put them higher, and DFT didn't calculate them, so one may still be lower."]}, "run_times": {"this_property": ["Our DFT code, r²SCAN single point with density of states (36 atoms, 81 k-points, 576-point k-mesh for the density of states): 2.0 min on 16 vCPUs (AMD EPYC)."]}}